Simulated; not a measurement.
{"property": "energy of slip along a plane", "host": "NbSi2", "host_structure": "C40", "slip": "slip by 1/3[2 -1 -1 0] on (0 1 -1 0)", "series": ["The slip by 1/3[2 -1 -1 0] on (0 1 -1 0) in C40 crystals", "Slip in C40 NbSi2"], "definition": "It's the generalised stacking-fault energy: the excess over the perfect crystal, for each unit of area, as the crystal above a plane slips on that below. Its highest value is the unstable fault energy, and isn't a dislocation's Peierls barrier. On the straight path the atoms and the cell relax only along the normal. Its second half mirrors its first. On the free path they also relax sideways, at right angles to the vector. No atom relaxes along the vector, and the plane keeps its smallest cell, so a lower route may exist. This slip was chosen for its wide gap and short vector, and needn't be one that the crystal uses. Where the plane has unlike gaps between its layers of atoms, the curve is for one of them, which the structure shows.", "method": "r²SCAN, with plane waves and PAW, in a leaning periodic cell of 45 atoms with no vacuum, and one slip plane in its 21 Å. The learned potential PET-MAD mapped 187 shifts, up to 1.7 Å to either side of the straight path, in each of 2 gaps between atomic planes, and chose the gap. Its lowest route gave the free path's starts. The plane waves faded out smoothly about a cutoff of 330 eV, with Gaussian smearing of 0.2 eV, and energies are taken to zero width. It was relaxed on 7×5×2 k-points, and its energy is on 12×9×2. The DFT code's search for lower electronic states ran on each final structure, on the coarser mesh, and included magnetic ones. PBEsol, RPBE and LDA repeated the highest points as single points on r²SCAN's structures, at 300, 300 and 300 eV. The structures were scaled by 0.996 for PBEsol, 1.009 for RPBE and 0.991 for LDA, which brings the pure host to that functional's own volume. There is no spin–orbit coupling, and no vibration or temperature. Neighbours are listed out to 3.12 Å, or to 1.22 times the nearest one's distance if that is more.", "known_errors": "The energy of slip hasn't been checked against measurements. Cells half as long again moved six curves' tops by 0.3% on average. A search on a wider grid, with about four times the points, found no lower unbroken path for any of 20 curves drawn at random.", "geometry_r2SCAN": {"vector_in_the_printed_cells_ang": [-4.794, 0.0, 0.0], "its_length_ang": 4.794, "gap_between_the_atomic_planes_ang": 0.658}, "straight_path": {"highest_energy_mJ_per_m2": {"r2SCAN": 2774, "PBEsol": 2914, "RPBE": 2575, "LDA": 2932}, "agreement": "The methods agree on the sign. They span 357, or 13% of their mean size.", "its_share_of_the_vector": 0.28, "steepest_slope_r2SCAN_GPa": 36.06, "curve_r2SCAN": {"share_of_the_vector": [0.062, 0.125, 0.188, 0.25, 0.28, 0.312, 0.375, 0.438, 0.5], "energy_mJ_per_m2": [374, 1326, 2286, 2739, 2774, 2748, 2634, 2535, 2498], "restoring_stress_GPa": [24.2, 36.06, 25.09, 5.49, -0.05, -2.91, -3.91, -2.36, 0.0], "expansion_along_the_normal_ang": [0.02, 0.11, 0.34, 0.63, 0.72, 0.78, 0.85, 0.88, 0.89], "shortest_distance_across_the_plane_ang": ["Si–Si 2.42", "Si–Si 2.31", "Si–Si 2.32", "Si–Si 2.37", "Si–Si 2.37", "Si–Si 2.36", "Si–Si 2.35", "Si–Si 2.35", "Si–Si 2.36"]}, "at_the_highest_point_r2SCAN": {"on_the_coarser_mesh_mJ_per_m2": 2786, "nearest_inequivalent_atoms": [{"element": "Si", "height_ang": -1.43, "neighbours_ang": "1 Si at 2.488, 1 Si at 2.526, 1 Nb at 2.550, 1 Nb at 2.616, 1 Nb at 2.692, 1 Si at 2.735, 1 Nb at 2.794", "bader_charge_e": -0.44}, {"element": "Si", "height_ang": -1.42, "neighbours_ang": "1 Si at 2.367, 1 Si at 2.530, 1 Nb at 2.577, 1 Nb at 2.612, 1 Nb at 2.683, 1 Si at 2.749, 1 Nb at 2.785", "bader_charge_e": -0.45}, {"element": "Nb", "height_ang": -0.76, "neighbours_ang": "1 Si at 2.592, 2 Si at 2.614, 3 Si at 2.674, 1 Si at 2.777", "bader_charge_e": 0.91}, {"element": "Si", "height_ang": 0.76, "neighbours_ang": "1 Si at 2.488, 1 Nb at 2.579, 1 Si at 2.613, 1 Nb at 2.674, 1 Nb at 2.712, 1 Si at 2.762, 1 Nb at 2.813", "bader_charge_e": -0.49}, {"element": "Si", "height_ang": 0.76, "neighbours_ang": "1 Si at 2.367, 1 Nb at 2.592, 1 Si at 2.615, 1 Nb at 2.706, 1 Si at 2.770, 1 Nb at 2.807", "bader_charge_e": -0.38}, {"element": "Si", "height_ang": 1.61, "neighbours_ang": "2 Nb at 2.554, 1 Nb at 2.592, 2 Si at 2.614, 1 Nb at 2.647, 2 Si at 2.733", "bader_charge_e": -0.58}], "cell_ang": [[4.794, 0.0, 0.0], [0.0, 6.583, 0.0], [1.055, 0.0, 21.477]], "atoms_ang": ["Si 3.653 1.097 0.404", "Si 1.140 5.486 0.406", "Si 4.794 3.292 1.066", "Nb 1.198 1.097 1.820", "Nb 3.595 5.486 1.820", "Si 2.397 3.292 2.573", "Si 3.537 1.097 3.247", "Si 1.257 5.486 3.253", "Nb 4.794 3.292 3.902", "Si 1.257 1.097 4.549", "Si 3.537 5.486 4.551", "Si 2.397 3.292 5.174", "Nb 3.595 1.097 5.948", "Nb 1.198 5.486 5.984", "Si 4.794 3.292 6.766", "Si 1.140 1.097 7.281", "Si 3.653 5.486 7.298", "Nb 2.397 3.292 7.951", "Si 2.311 1.097 9.476", "Si 4.592 5.486 9.470", "Si 3.452 3.292 10.319", "Nb 4.650 1.097 10.849", "Nb 2.253 5.486 10.831", "Si 1.055 3.292 11.631", "Si 2.195 1.097 12.236", "Si 4.708 5.486 12.238", "Nb 3.452 3.292 12.966", "Si 4.708 1.097 13.557", "Si 2.195 5.486 13.551", "Si 1.055 3.292 14.236", "Nb 2.253 1.097 14.995", "Nb 4.650 5.486 14.994", "Si 3.452 3.292 15.763", "Si 4.592 1.097 16.410", "Si 2.311 5.486 16.411", "Nb 1.055 3.292 17.072", "Si 2.311 1.097 17.727", "Si 4.592 5.486 17.728", "Si 3.452 3.292 18.390", "Nb 4.650 1.097 19.149", "Nb 2.253 5.486 19.147", "Si 1.055 3.292 19.904", "Si 2.195 1.097 20.564", "Si 4.708 5.486 20.564", "Nb 3.452 3.292 21.224"]}}, "free_path": "It leapt 1.4 Å sideways between two points, past a ridge that wasn't calculated, so it gives no barrier.", "perfect_crystal_r2SCAN": {"space_group": "P6_222 (180)", "unstrained_cell_to_which_the_indices_refer": {"a_ang": 4.794, "b_ang": 4.794, "c_ang": 6.583, "alpha": 90.0, "beta": 90.0, "gamma": 120.0}, "bulk_modulus_at_fixed_shape_and_sites_GPa": 185, "atoms": [{"element": "Si", "neighbours_ang": "2 Si at 2.559, 2 Nb at 2.613, 1 Si at 2.634, 2 Nb at 2.735, 1 Nb at 2.835, 2 Si at 2.837", "bader_charge_e": -0.45}, {"element": "Nb", "neighbours_ang": "4 Si at 2.613, 4 Si at 2.735, 2 Si at 2.835", "bader_charge_e": 0.9}]}, "run_times": ["r²SCAN relaxation of the perfect crystal, in the DFT code (9 atoms): 48 s on 8 vCPUs (AMD EPYC).", "a search of paths of slip on the learned potential PET-MAD (27 atoms): 123 s on 16 vCPUs (AMD EPYC).", "r²SCAN single points of the perfect crystal, in the DFT code (45 atoms): 177 s on 8 vCPUs (AMD EPYC).", "r²SCAN relaxations and single points along a slip, in the DFT code, 26 runs (45 atoms): 148 to 375 s each on 16 vCPUs (AMD EPYC).", "PBEsol search for the perfect crystal's volume, in the DFT code (9 atoms): 17 s on 8 vCPUs (AMD EPYC).", "PBEsol single points on r²SCAN's structures, in the DFT code (45 atoms): 191 s on 16 vCPUs (AMD EPYC).", "RPBE search for the perfect crystal's volume, in the DFT code (9 atoms): 14 s on 8 vCPUs (AMD EPYC).", "RPBE single points on r²SCAN's structures, in the DFT code (45 atoms): 220 s on 16 vCPUs (AMD EPYC).", "LDA search for the perfect crystal's volume, in the DFT code (9 atoms): 15 s on 8 vCPUs (AMD EPYC).", "LDA single points on r²SCAN's structures, in the DFT code (45 atoms): 205 s on 16 vCPUs (AMD EPYC)."]}